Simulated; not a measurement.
{"material": "amorphous Si₈₅Al₈Ti₇ oxide", "family": "silicate, aluminate and oxynitride glasses", "design": {"Al": 8, "Mg": 0, "Sr": 0, "La": 0, "Y": 0, "Sc": 0, "Ta": 0, "Ti": 7, "nitrogen": 0}, "nominal_atomic_percent": {"Si": 28.72, "Al": 2.7, "Ti": 2.37, "O": 66.22}, "method": "One small cell of this glass, which a learned potential quenched from the melt. r²SCAN in the DFT code relaxed the atoms without spin, in a cell whose volume the potential had set, and HSE06 was run on the result. A gap lies between a cell's highest filled and lowest empty levels at Γ, so tail and defect states count. The formation energy is from the elements' crystals and O₂ and N₂ molecules, with no correction. The quench is many orders of magnitude faster than any real melt's, and the glass has no hydrogen or pores, so a deposited film may be denser or lighter. This composition may crystallise or unmix when it is really melted.", "check_against_measurements": "None of these values has been checked against measurements.", "atoms_in_the_cell": {"Al": 2, "O": 53, "Si": 23, "Ti": 2}, "shows_crystalline_order": false, "formation_energy_ev_per_atom": -2.945, "r2scan_gap_ev": 2.882, "hse06_gap_ev": 4.163, "relaxation": {"converged": true, "steps": 8, "energy_change_ev": -0.118, "largest_force_left_ev_per_angstrom": 0.03}, "structure_from_the_learned_potential": {"cubic_cell_side_angstrom": 10.71, "positions_angstrom": {"Al": [[8.187, 6.794, 9.467], [9.618, 1.844, 8.518]], "O": [[3.801, 0.227, 9.185], [10.184, 1.099, 7.026], [8.046, 8.446, 4.33], [4.177, 6.634, 1.317], [4.973, 6.527, 6.627], [8.21, 1.339, 2.597], [4.277, 9.032, 7.277], [6.483, 10.032, 2.881], [3.099, 4.476, 0.336], [7.277, 10.663, 0.517], [2.224, 5.475, 2.666], [5.858, 1.921, 6.765], [1.338, 8.115, 2.174], [6.775, 6.612, 8.529], [4.086, 0.514, 5.193], [3.489, 2.938, 8.941], [5.998, 8.376, 0.644], [10.168, 4.807, 6.104], [1.961, 1.169, 7.746], [3.573, 9.232, 1.466], [3.012, 7.803, 5.332], [5.496, 8.455, 4.899], [9.915, 6.068, 2.149], [10.072, 0.959, 9.991], [4.347, 5.439, 8.925], [9.04, 7.188, 6.453], [1.852, 1.664, 10.413], [8.488, 5.685, 4.401], [10.669, 1.925, 1.72], [1.737, 5.037, 8.916], [6.705, 0.021, 5.275], [3.912, 8.329, 9.796], [10.478, 3.342, 8.637], [9.651, 3.258, 3.906], [8.719, 3.704, 1.579], [0.89, 6.926, 6.92], [2.233, 10.222, 3.479], [3.293, 1.922, 3.13], [6.082, 9.702, 9.086], [4.558, 4.123, 2.444], [8.212, 5.755, 0.101], [5.665, 1.666, 1.8], [1.054, 9.783, 6.344], [10.598, 7.425, 4.396], [6.204, 4.308, 7.553], [7.891, 3.435, 5.837], [1.077, 10.382, 1.047], [1.563, 1.348, 5.188], [7.964, 2.354, 8.284], [10.693, 4.799, 0.16], [8.267, 8.456, 9.955], [5.627, 2.385, 4.243], [9.865, 5.93, 8.623]], "Si": [[2.776, 1.483, 9.083], [6.691, 9.391, 4.351], [7.029, 2.99, 7.168], [10.182, 6.16, 7.009], [2.078, 9.567, 1.992], [8.947, 7.204, 4.808], [0.198, 4.684, 9.294], [9.02, 4.24, 5.048], [6.973, 9.297, 10.392], [4.784, 2.562, 2.857], [0.492, 1.067, 0.406], [9.311, 5.07, 0.997], [2.784, 0.847, 4.246], [4.484, 7.959, 6.065], [3.541, 5.179, 1.705], [5.594, 5.737, 7.924], [6.909, 0.594, 1.949], [0.95, 0.722, 6.584], [4.499, 9.517, 8.812], [3.185, 4.458, 9.437], [5.568, 1.198, 5.372], [4.407, 8.094, 0.637], [9.338, 2.503, 2.472]], "Ti": [[0.776, 6.583, 2.809], [1.294, 8.156, 5.678]]}}, "structure_relaxed_by_dft": {"cubic_cell_side_angstrom": 10.71, "positions_angstrom": {"Al": [[8.139, 6.845, 9.522], [9.591, 1.813, 8.5]], "O": [[3.769, 0.218, 9.214], [10.141, 1.091, 6.979], [8.052, 8.448, 4.371], [4.191, 6.611, 1.265], [4.981, 6.565, 6.646], [8.19, 1.379, 2.618], [4.331, 9.09, 7.272], [6.5, 10.054, 2.905], [3.112, 4.429, 0.318], [7.326, 10.688, 0.538], [2.236, 5.476, 2.619], [5.843, 1.953, 6.754], [1.325, 8.116, 2.188], [6.726, 6.649, 8.597], [4.076, 0.528, 5.198], [3.469, 2.917, 8.897], [6.005, 8.411, 0.657], [10.18, 4.818, 6.091], [1.918, 1.126, 7.755], [3.553, 9.2, 1.446], [3.008, 7.847, 5.38], [5.493, 8.453, 4.883], [9.997, 6.027, 2.148], [10.05, 0.939, 9.98], [4.341, 5.417, 8.909], [9.041, 7.177, 6.474], [1.822, 1.677, 10.405], [8.485, 5.689, 4.403], [10.649, 1.911, 1.715], [1.735, 5.007, 8.915], [6.694, 0.01, 5.322], [3.961, 8.322, 9.773], [10.512, 3.287, 8.601], [9.677, 3.269, 3.895], [8.706, 3.715, 1.578], [0.896, 6.928, 6.959], [2.245, 10.226, 3.461], [3.288, 1.918, 3.129], [6.091, 9.758, 9.116], [4.564, 4.112, 2.433], [8.232, 5.819, 0.158], [5.643, 1.651, 1.777], [0.996, 9.78, 6.329], [10.613, 7.397, 4.444], [6.257, 4.357, 7.516], [7.918, 3.412, 5.822], [1.072, 10.378, 1.035], [1.541, 1.332, 5.178], [7.948, 2.36, 8.284], [10.672, 4.74, 0.131], [8.279, 8.505, 9.962], [5.639, 2.346, 4.214], [9.864, 5.874, 8.61]], "Si": [[2.745, 1.471, 9.083], [6.698, 9.406, 4.37], [7.035, 2.997, 7.156], [10.187, 6.152, 7.02], [2.074, 9.563, 1.982], [8.94, 7.193, 4.84], [0.203, 4.629, 9.266], [9.034, 4.237, 5.038], [6.984, 9.338, 10.41], [4.78, 2.544, 2.845], [0.472, 1.06, 0.391], [9.332, 5.067, 0.988], [2.779, 0.848, 4.248], [4.5, 7.995, 6.082], [3.559, 5.162, 1.672], [5.593, 5.749, 7.93], [6.911, 0.615, 1.955], [0.913, 0.723, 6.573], [4.519, 9.544, 8.824], [3.182, 4.428, 9.412], [5.565, 1.198, 5.378], [4.423, 8.088, 0.617], [9.336, 2.516, 2.463]], "Ti": [[0.81, 6.578, 2.836], [1.285, 8.165, 5.72]]}}, "run_times": ["a learned potential's quench at 7 K/ps in LAMMPS, 4 melts to a run, 4 runs (400 to 402 atoms): 5,813 to 5,978 s each on 4 vCPUs (AMD EPYC).", "a learned potential's quench of 6 small cells in LAMMPS (80 atoms): 240 s on 4 vCPUs (AMD EPYC).", "r²SCAN relaxation, 6 runs (80 atoms): 26 to 74 s each on 16 vCPUs (AMD EPYC, Intel Xeon).", "r²SCAN single point, 6 runs (80 atoms): 7 to 11 s each on 16 vCPUs (AMD EPYC, Intel Xeon).", "HSE06 single point, 6 runs (80 atoms): 15 to 43 s each on 16 vCPUs (AMD EPYC, Intel Xeon)."]}